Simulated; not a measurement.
{"property": "nucleation of a metal on a surface: a small cluster, flat against heaped", "metal": "Sb", "atoms": 2, "substrate": "monolayer 1T-HfS₂", "series": ["Sb clusters on monolayer 1T-HfS₂, by the number of atoms", "Clusters of 2 atoms on monolayer 1T-HfS₂, by the metal", "Clusters of 2 Sb atoms, by the substrate"], "slab": "It's one free-standing layer. Its cell has 48 atoms.", "method": "Plane-wave PAW DFT, with a dipole correction, a 2×2 k-mesh and 0.03 eV of Gaussian smearing, from which the energies are extrapolated to none. r²SCAN+rVV10 (cutoff 450 eV) chose the structures. PBEsol (420 eV) and rev-vdW-DF2 (420 eV) relaxed those again wherever they give a value, with no wider search. Each of these has its own lattice constant. HSE06+D3(BJ) (420 eV) gives single points on r²SCAN+rVV10's structures. In the DFT code each final energy had a search for lower electronic states with collinear spins, which doesn't try every magnetic order. There is no spin–orbit, zero-point or thermal term, and no vibrations were calculated. The free atom is in each method's lowest state, which needn't be the real atom's.", "search": "The learned potentials PET-MAD-S v1.6.0 and PET-OMat-S v1.0.0 (with D3) and a third one relaxed 350 random, grown and altered starts, and any that split or came within 4.3 Å of its periodic image was dropped. r²SCAN+rVV10 at 450 eV on a 1×1 k-mesh shifted off Γ began to relax 14 of their low structures, and went on with 8, of which 4 had the full settings. A potential also chose some of the relaxations' steps, but every structure here ends on DFT's own forces (at most 0.06 eV/Å, or 0.08 in the other relaxed methods). In PBEsol the lone adatom is a lower one, at another site or spin than the one that is printed, from a separate search for its diffusion in the same cell. The clusters had no such search, so that is left out of the agreement on the binding's sign.", "definitions": "A cluster is heaped if an atom sits on top of others, or stands over 1.2 Å above one and clearly further from the slab, so an upright one counts. Any other is called flat, and can be tilted, puckered or even three-dimensional. Either may be a saddle. One under which a bond of the slab has parted counts apart, as reacted. Reactions, alloying and defects weren't searched for. But for their difference, the energies are of the lower of flat and heaped, and a positive binding is a gain.", "known_errors": "This method missed our own marks against measurements. In r²SCAN+rVV10, dimers' binding on metals had a median error of 47% (0.09 eV; always guessing the measured median gives 34%), too strong in 6 of 14, with the right sign in 10 of 11 changes over 0.1 eV. Lone atoms' binding, nearly all on metals, had a median error of 26% (0.53 eV; always guessing the measured median gives 15%), too strong in 21 of 26, with the right sign in 48 of 62 changes over 0.1 eV. Whether the flat cluster of six is the lower gave the observed wetting in 50 of 59 pairs, and wrongly said 'wets' in 9 and 'does not wet' in 0, while guessing that metals alone are wetted gets 50. No nitride, silica or passivated face was among these. A search of twice the effort from another seed, on 25 random pairs of this sort, ended over 0.1 eV lower for 8 of 129 structures and as much higher for 1 (by at most 1.2 eV, or 11% of that one's binding against free atoms). It found 6 forms that the first hadn't, and missed 3. With a denser mesh (and a metal one layer thicker) or a wider sheet, the binding per atom of 12 clusters of four against free atoms moved by at most 0.09 eV (2%). Heaped less flat moved by at most 0.11 eV (10% of its mean size), but for one case whose new search missed the lowest heap, by 2.0 eV.", "energies_eV": {"heaped less flat, for the whole cluster (positive if flat is lower)": {"r²SCAN+rVV10": 0.08, "PBEsol": 0.12, "rev-vdW-DF2": 0.1, "HSE06+D3(BJ)": 0.16}, "binding per atom, against lone adatoms": {"r²SCAN+rVV10": 1.1, "PBEsol": 0.87, "rev-vdW-DF2": 1.07, "HSE06+D3(BJ)": 0.99}, "binding of the last atom, against a lone adatom": {"r²SCAN+rVV10": 2.2, "PBEsol": 1.75, "rev-vdW-DF2": 2.14, "HSE06+D3(BJ)": 1.97}, "binding per atom, against free atoms": {"r²SCAN+rVV10": 1.58, "PBEsol": 1.89, "rev-vdW-DF2": 1.85, "HSE06+D3(BJ)": 1.72}}, "agreement_on_the_sign": {"heaped less flat, for the whole cluster (positive if flat is lower)": "all 4 methods agree", "binding per atom, against lone adatoms": "all 3 methods agree"}, "structures_in_r²SCAN+rVV10": {"surface_cell_ang": [[14.53, 0.0], [7.27, 12.59]], "flat": {"shape": "a line", "raised_atoms": 0, "distances_between_neighbours_ang": [2.49], "each_atom's_nearest_in_the_slab_ang": ["S 3.48", "S 3.65"], "heights_over_the_clean_slab's_highest_atom_but_H_ang": [3.4, 3.16], "largest_move_of_a_slab_atom_but_H_ang": 0.02, "bader_charge_e": 0.11, "atoms'_Hirshfeld_moments_muB": [0.0, 0.0], "moment_of_the_cell_muB": 0.0, "highest_filled_and_lowest_empty_level_on_the_mesh_from_the_vacuum_eV": [-5.85, -5.03], "binding_within_the_cluster_lifted_off_and_frozen_eV": 2.82, "binding_of_that_frozen_cluster_to_the_slab_eV": 0.33, "distance_to_its_periodic_image_ang": 12.4, "atoms_from_its_middle_ang": ["Sb 1.09 -0.60 0.12", "Sb -1.09 0.60 -0.12"], "nearest_slab_atoms_ang": ["S 1.65 -0.98 -3.29", "S -0.16 2.15 -3.29", "S -1.98 -0.99 -3.29"]}, "heaped": {"shape": "a line", "raised_atoms": 1, "distances_between_neighbours_ang": [2.48], "each_atom's_nearest_in_the_slab_ang": ["S 3.60", "S 4.63"], "heights_over_the_clean_slab's_highest_atom_but_H_ang": [3.18, 4.55], "largest_move_of_a_slab_atom_but_H_ang": 0.03, "bader_charge_e": 0.06, "atoms'_Hirshfeld_moments_muB": [0.0, 0.0], "moment_of_the_cell_muB": 0.0, "highest_filled_and_lowest_empty_level_on_the_mesh_from_the_vacuum_eV": [-5.96, -5.05], "binding_within_the_cluster_lifted_off_and_frozen_eV": 2.83, "binding_of_that_frozen_cluster_to_the_slab_eV": 0.25, "distance_to_its_periodic_image_ang": 12.6, "atoms_from_its_middle_ang": ["Sb -0.74 0.72 -0.68", "Sb 0.74 -0.72 0.68"], "nearest_slab_atoms_ang": ["S 0.75 0.02 -3.88", "S -2.86 0.01 -3.87", "S -1.05 3.15 -3.87"]}}, "states_in_HSE06+D3(BJ)": {"flat": {"moment_of_the_cell_muB": 0.0, "highest_filled_and_lowest_empty_level_on_the_mesh_from_the_vacuum_eV": [-6.0, -4.87]}, "heaped": {"moment_of_the_cell_muB": 0.0, "highest_filled_and_lowest_empty_level_on_the_mesh_from_the_vacuum_eV": [-6.13, -4.89]}, "clean slab": {"band_edges_from_the_vacuum_on_a_3x3_mesh_through_Gamma_eV": [-7.02, -4.89]}, "D3's_part_of_heaped_less_flat_which_can_jump_with_coordination_eV": 0.16}, "lone_adatom": {"binding_against_the_free_atom_eV": {"r²SCAN+rVV10": 0.48, "PBEsol": 1.01, "rev-vdW-DF2": 0.78, "HSE06+D3(BJ)": 0.74}, "in_r²SCAN+rVV10": {"each_atom's_nearest_in_the_slab_ang": ["S 2.43"], "heights_over_the_clean_slab's_highest_atom_but_H_ang": [1.93], "largest_move_of_a_slab_atom_but_H_ang": 0.46, "bader_charge_e": 0.35, "atoms'_Hirshfeld_moments_muB": [0.8], "moment_of_the_cell_muB": 1.0, "highest_filled_and_lowest_empty_level_on_the_mesh_from_the_vacuum_eV": [-5.53, -4.81]}}, "free_atom's_unpaired_electrons": {"r²SCAN+rVV10": 3.0, "PBEsol": 3.0, "rev-vdW-DF2": 3.0, "HSE06+D3(BJ)": 3.0}, "clean_slab_in_r²SCAN+rVV10": {"band_edges_from_the_vacuum_on_a_3x3_mesh_through_Gamma_eV": [-6.71, -5.08]}, "run_times": ["relaxations with a learned potential, and not DFT, 5 runs (49 to 50 atoms): 1 to 7 s each on one shared H100.", "search for a cluster's structures on the learned potential PET-MAD-S v1.6.0, 2 runs (49 to 50 atoms): 81 to 151 s each on 8 vCPUs (AMD EPYC).", "search for a cluster's structures on the learned potential PET-OMat-S v1.0.0, 2 runs (49 to 50 atoms): 43 to 128 s each on 8 vCPUs (AMD EPYC, Intel Xeon).", "r²SCAN+rVV10 points of a first look at a cluster, in the DFT code, 8 runs (49 to 50 atoms): 11 to 17 s each on one H100.", "r²SCAN+rVV10 points of a first look at a cluster (first steps chosen on PET-MAD-S v1.6.0, corrected to them), in the DFT code, 6 runs (49 to 50 atoms): 18 to 26 s each on one H100.", "r²SCAN+rVV10 points of a first look at a cluster (first steps chosen on PET-OMat-S v1.0.0, corrected to them), in the DFT code, 5 runs (49 to 50 atoms): 17 to 23 s each on one H100.", "r²SCAN+rVV10 points that relax a cluster (first steps chosen on PET-MAD-S v1.6.0, corrected to them), in the DFT code, 2 runs (49 to 50 atoms): 21 to 24 s each on one H100.", "r²SCAN+rVV10 points that relax a cluster, with the search for lower states, in the DFT code, 3 runs (49 to 50 atoms): 19 to 27 s each on one H100.", "r²SCAN+rVV10 points that relax a cluster, with the search for lower states (first steps chosen on PET-OMat-S v1.0.0, corrected to them), in the DFT code, 2 runs (50 atoms): 29 to 31 s each on one H100.", "PBEsol points that relax a cluster, with the search for lower states, in the DFT code, 2 runs (49 to 50 atoms): 19 s each on one H100.", "rev-vdW-DF2 points that relax a cluster, with the search for lower states, in the DFT code, 2 runs (49 to 50 atoms): 18 s each on one H100.", "HSE06+D3(BJ) single point of a cluster on its slab, with the search for lower states, in the DFT code, 3 runs (49 to 50 atoms): 31 to 49 s each on one H100.", "r²SCAN+rVV10 single points of a cluster lifted off its slab, with the search for lower states, in the DFT code, 2 runs (2 atoms): 9 s each on one H100.", "PBEsol points that relax a cluster, with the search for lower states (first steps chosen on PET-OMat-S v1.0.0, corrected to them), in the DFT code (50 atoms): 23 s on one H100.", "rev-vdW-DF2 points that relax a cluster, with the search for lower states (first steps chosen on PET-OMat-S v1.0.0, corrected to them), in the DFT code (50 atoms): 22 s on one H100.", "r²SCAN+rVV10 scan of a sheet's lattice constant in the DFT code (3 atoms): 15 s on 8 vCPUs (AMD EPYC).", "r²SCAN+rVV10 relaxation of a clean slab (48 atoms): 117 s on 16 vCPUs (AMD EPYC).", "test of whether clusters break a slab's bonds, on the learned potential PET-MAD-S v1.6.0 (52 atoms): 63 s on 4 vCPUs (Intel Xeon).", "test of whether clusters break a slab's bonds, on the learned potential PET-OMat-S v1.0.0 (52 atoms): 84 s on 4 vCPUs (AMD EPYC).", "drawing of a cluster's random starts, 14 runs (49 to 54 atoms): 2 to 4 s each on 4 vCPUs (AMD EPYC, Intel Xeon).", "r²SCAN+rVV10 points that relax a cluster, in the DFT code, 2 runs (49 atoms): 10 to 15 s each on one H100.", "r²SCAN+rVV10 points that relax a cluster (first steps chosen on PET-OMat-S v1.0.0, corrected to them), in the DFT code (49 atoms): 24 s on one H100.", "PBEsol scan of a sheet's lattice constant in the DFT code (3 atoms): 12 s on 8 vCPUs (AMD EPYC).", "PBEsol relaxation of a clean slab, 2 runs (48 atoms): 10 to 64 s each on 16 vCPUs (AMD EPYC).", "rev-vdW-DF2 scan of a sheet's lattice constant in the DFT code (3 atoms): 22 s on 8 vCPUs (AMD EPYC).", "rev-vdW-DF2 relaxation of a clean slab, 2 runs (48 atoms): 16 to 144 s each on 16 vCPUs (AMD EPYC).", "r²SCAN+rVV10 single point of a clean slab, with the search for lower states, in the DFT code (48 atoms): 104 s on 16 vCPUs (AMD EPYC).", "r²SCAN+rVV10 states of a free atom in the DFT code (1 atoms): 40 s on 8 vCPUs (AMD EPYC).", "r²SCAN+rVV10 single point of a clean slab, for its band edges, in the DFT code (48 atoms): 10 s on one H200.", "PBEsol single point of a clean slab, with the search for lower states, in the DFT code (48 atoms): 49 s on 16 vCPUs (AMD EPYC).", "PBEsol states of a free atom in the DFT code (1 atoms): 12 s on 8 vCPUs (AMD EPYC).", "rev-vdW-DF2 single point of a clean slab, with the search for lower states, in the DFT code (48 atoms): 61 s on 16 vCPUs (AMD EPYC).", "rev-vdW-DF2 states of a free atom in the DFT code (1 atoms): 35 s on 8 vCPUs (Intel Xeon).", "HSE06+D3(BJ) single point of a clean slab, with the search for lower states, in the DFT code (48 atoms): 37 s on one H200.", "HSE06+D3(BJ) states of a free atom in the DFT code (1 atoms): 36 s on 8 vCPUs (Intel Xeon).", "HSE06+D3(BJ) single point of a clean slab, for its band edges, in the DFT code (48 atoms): 12 s on one H200."]}